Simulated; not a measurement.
{"series": "Ordered monolayers: R = benzyl; bare wurtzite ZnO(10-10); 2.98 molecules per nm²", "what_changes": "the head", "about": "These values are gathered from the members' own records, and the series may have further members that aren't given here. A pair of members is compared in the methods that have both. The methods disagree on it if two put it in opposite orders, each by more than any stated margin, and it's otherwise too close to tell if one is within that margin. Signs are counted likewise. A percentage is null where the mean size is within the margin. Agreement between methods doesn't show that they're right.", "quantities": [{"quantity": "the energy of the equation, per molecule, in eV", "methods_and_checks": ["Plane-wave PAW DFT in VASP 6.6.1, at 0 K with no vibrations. rev-vdW-DF2 relaxed the structures, and r²SCAN+rVV10, optB88-vdW and BEEF-vdW are single points on those. These calculations missed our marks against measured monolayers, as their changes of work function are off by 69 to 87%, mostly too negative, and their energies are unchecked. A second, harder search of 55 random layers found a packing over 0.1 eV lower for 3 of them, by up to 0.3 eV (16%). It moved their changes of work function, which depend strongly on the packing, by about 0.14 eV (12%) on average, and by up to 1.6 eV."], "members": [{"member": "R–COOH → RCOO* + H*", "rev-vdW-DF2": -2.68, "r²SCAN+rVV10": -2.95, "optB88-vdW": -2.96, "BEEF-vdW": -2.46}, {"member": "R–PO(OH)₂ → RPO₃H* + H*", "rev-vdW-DF2": -3.64, "r²SCAN+rVV10": -3.98, "optB88-vdW": -3.95, "BEEF-vdW": -3.22}, {"member": "R–SH → RS* + H*", "rev-vdW-DF2": -2.29, "r²SCAN+rVV10": -2.49, "optB88-vdW": -2.5, "BEEF-vdW": -2.03}], "agreement": {"margin": 0.1, "all methods": {"on_each_member's_sign": {"agree": 3, "disagree": 0}, "on_each_pair's_order": {"agree": 3, "disagree": 0}}, "r²SCAN+rVV10 against rev-vdW-DF2": {"on_each_member's_sign": {"agree": 3, "disagree": 0}, "on_each_pair's_order": {"agree": 3, "disagree": 0}, "mean_difference": -0.27, "mean_absolute_difference_as_percent_of_the_mean_size": 9.4, "mean_absolute_difference_in_changes_between_members_as_percent_of_their_mean_size": 10.4}, "optB88-vdW against rev-vdW-DF2": {"on_each_member's_sign": {"agree": 3, "disagree": 0}, "on_each_pair's_order": {"agree": 3, "disagree": 0}, "mean_difference": -0.267, "mean_absolute_difference_as_percent_of_the_mean_size": 9.3, "mean_absolute_difference_in_changes_between_members_as_percent_of_their_mean_size": 7.4}, "BEEF-vdW against rev-vdW-DF2": {"on_each_member's_sign": {"agree": 3, "disagree": 0}, "on_each_pair's_order": {"agree": 3, "disagree": 0}, "mean_difference": 0.3, "mean_absolute_difference_as_percent_of_the_mean_size": 10.5, "mean_absolute_difference_in_changes_between_members_as_percent_of_their_mean_size": 14.8}}}, {"quantity": "the change of work function, in eV", "methods_and_checks": ["Plane-wave PAW DFT in VASP 6.6.1, at 0 K with no vibrations. rev-vdW-DF2 relaxed the structures, and r²SCAN+rVV10, optB88-vdW and BEEF-vdW are single points on those. These calculations missed our marks against measured monolayers, as their changes of work function are off by 69 to 87%, mostly too negative, and their energies are unchecked. A second, harder search of 55 random layers found a packing over 0.1 eV lower for 3 of them, by up to 0.3 eV (16%). It moved their changes of work function, which depend strongly on the packing, by about 0.14 eV (12%) on average, and by up to 1.6 eV."], "members": [{"member": "R–COOH → RCOO* + H*", "rev-vdW-DF2": -0.83, "r²SCAN+rVV10": -0.78, "optB88-vdW": -0.83, "BEEF-vdW": -0.73}, {"member": "R–PO(OH)₂ → RPO₃H* + H*", "rev-vdW-DF2": -0.33, "r²SCAN+rVV10": -0.24, "optB88-vdW": -0.33, "BEEF-vdW": -0.23}, {"member": "R–SH → RS* + H*", "rev-vdW-DF2": -1.08, "r²SCAN+rVV10": -1.02, "optB88-vdW": -1.08, "BEEF-vdW": -0.99}], "agreement": {"margin": 0.3, "all methods": {"on_each_member's_sign": {"agree": 2, "disagree": 0, "too_close_to_tell": 1}, "on_each_pair's_order": {"agree": 2, "disagree": 0, "too_close_to_tell": 1}}, "r²SCAN+rVV10 against rev-vdW-DF2": {"on_each_member's_sign": {"agree": 2, "disagree": 0, "too_close_to_tell": 1}, "on_each_pair's_order": {"agree": 2, "disagree": 0, "too_close_to_tell": 1}, "mean_difference": 0.0667, "mean_absolute_difference_as_percent_of_the_mean_size": 8.9, "mean_absolute_difference_in_changes_between_members_as_percent_of_their_mean_size": 5.3}, "optB88-vdW against rev-vdW-DF2": {"on_each_member's_sign": {"agree": 3, "disagree": 0}, "on_each_pair's_order": {"agree": 2, "disagree": 0, "too_close_to_tell": 1}, "mean_difference": 0.0, "mean_absolute_difference_as_percent_of_the_mean_size": 0.0, "mean_absolute_difference_in_changes_between_members_as_percent_of_their_mean_size": 0.0}, "BEEF-vdW against rev-vdW-DF2": {"on_each_member's_sign": {"agree": 2, "disagree": 0, "too_close_to_tell": 1}, "on_each_pair's_order": {"agree": 2, "disagree": 0, "too_close_to_tell": 1}, "mean_difference": 0.0967, "mean_absolute_difference_as_percent_of_the_mean_size": 12.9, "mean_absolute_difference_in_changes_between_members_as_percent_of_their_mean_size": 1.3}}}]}